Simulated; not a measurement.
{"property": "nucleation of a metal on a surface: a small cluster, flat against heaped", "metal": "Pd", "atoms": 3, "substrate": "Al(111)", "series": ["Pd clusters on Al(111), by the number of atoms", "Clusters of 3 atoms on Al(111), by the metal", "Clusters of 3 Pd atoms, by the substrate"], "slab": "The slab was cut from the bulk crystal, and its lowest 32 atoms are held. Its cell has 64 atoms.", "method": "Plane-wave PAW DFT, with a dipole correction, a 3×3 k-mesh and 0.15 eV of Gaussian smearing, from which the energies are extrapolated to none. r²SCAN+rVV10 (cutoff 450 eV) chose the structures. RPBE (420 eV) and PBEsol (420 eV) relaxed those again wherever they give a value, with no wider search. Each of these has its own lattice constant. In the DFT code each final energy had a search for lower electronic states with collinear spins, which doesn't try every magnetic order. There is no spin–orbit, zero-point or thermal term, and no vibrations were calculated. The free atom is in each method's lowest state, which needn't be the real atom's.", "search": "The learned potentials PET-MAD-S v1.6.0 and PET-OMat-S v1.0.0 (with D3) relaxed 200 random, grown and altered starts, and any that split or came within 4.3 Å of its periodic image was dropped. r²SCAN+rVV10 at 450 eV on a 2×2 k-mesh shifted off Γ began to relax 11 of their low structures, and went on with 5, of which 2 had the full settings. A potential also chose some of the relaxations' steps, but every structure here ends on DFT's own forces (at most 0.06 eV/Å, or 0.08 in the other relaxed methods).", "definitions": "A cluster is heaped if an atom sits on top of others, or stands over 1.2 Å above one and clearly further from the slab, so an upright one counts. Any other is called flat, and can be tilted, puckered or even three-dimensional. Either may be a saddle. One under which a bond of the slab has parted counts apart, as reacted. Reactions, alloying and defects weren't searched for. But for their difference, the energies are of the lower of flat and heaped, and a positive binding is a gain.", "known_errors": "This method missed our own marks against measurements. In r²SCAN+rVV10, dimers' binding on metals had a median error of 47% (0.09 eV; always guessing the measured median gives 34%), too strong in 6 of 14, with the right sign in 10 of 11 changes over 0.1 eV. Lone atoms' binding, nearly all on metals, had a median error of 26% (0.53 eV; always guessing the measured median gives 15%), too strong in 21 of 26, with the right sign in 48 of 62 changes over 0.1 eV. Whether the flat cluster of six is the lower gave the observed wetting in 50 of 59 pairs, and wrongly said 'wets' in 9 and 'does not wet' in 0, while guessing that metals alone are wetted gets 50. No nitride, silica or passivated face was among these. A search of twice the effort from another seed, on 25 random pairs of this sort, ended over 0.1 eV lower for 8 of 129 structures and as much higher for 1 (by at most 1.2 eV, or 11% of that one's binding against free atoms). It found 6 forms that the first hadn't, and missed 3. With a denser mesh (and a metal one layer thicker) or a wider sheet, the binding per atom of 12 clusters of four against free atoms moved by at most 0.09 eV (2%). Heaped less flat moved by at most 0.11 eV (10% of its mean size), but for one case whose new search missed the lowest heap, by 2.0 eV.", "doubts": ["Bulk Pd is magnetic in r²SCAN+rVV10 and RPBE, which the real metal isn't."], "energies_eV": {"binding per atom, against lone adatoms": {"r²SCAN+rVV10": 0.16, "RPBE": 0.07, "PBEsol": 0.17}, "binding of the last atom, against a lone adatom": {"r²SCAN+rVV10": 0.3, "RPBE": 0.13, "PBEsol": 0.32}, "energy per atom over the bulk metal": {"r²SCAN+rVV10": -0.31, "RPBE": -0.68, "PBEsol": -0.4}, "binding per atom, against free atoms": {"r²SCAN+rVV10": 4.74, "RPBE": 3.78, "PBEsol": 4.84}}, "agreement_on_the_sign": {"binding per atom, against lone adatoms": "all 3 methods agree"}, "forms_not_found": {"heaped": "The potentials' search gave no heaped structure, so DFT tried none."}, "structures_in_r²SCAN+rVV10": {"surface_cell_ang": [[11.28, 0.0], [5.64, 9.77]], "flat": {"shape": "planar", "raised_atoms": 0, "distances_between_neighbours_ang": [2.84, 2.84, 2.84], "each_atom's_nearest_in_the_slab_ang": ["Al 2.40, Al 2.41, Al 2.41", "Al 2.40, Al 2.41, Al 2.41", "Al 2.40, Al 2.41, Al 2.41"], "heights_over_the_clean_slab's_highest_atom_but_H_ang": [1.72, 1.72, 1.72], "largest_move_of_a_slab_atom_but_H_ang": 0.13, "atoms'_Hirshfeld_moments_muB": [0.0, 0.0, 0.0], "moment_of_the_cell_muB": 0.0, "work_function_eV": 4.12, "binding_within_the_cluster_lifted_off_and_frozen_eV": 3.35, "binding_of_that_frozen_cluster_to_the_slab_eV": 10.88, "distance_to_its_periodic_image_ang": 8.4, "atoms_from_its_middle_ang": ["Pd 0.00 1.64 0.00", "Pd -1.42 -0.82 0.00", "Pd 1.42 -0.82 0.00"], "nearest_slab_atoms_ang": ["Al 2.92 -1.68 -1.67", "Al 0.00 3.37 -1.67", "Al -2.92 -1.68 -1.67", "Al 0.00 -1.75 -1.71", "Al 1.52 0.88 -1.71", "Al -1.52 0.88 -1.71"]}}, "lone_adatom": {"binding_against_the_free_atom_eV": {"r²SCAN+rVV10": 4.59, "RPBE": 3.71, "PBEsol": 4.67}, "in_r²SCAN+rVV10": {"each_atom's_nearest_in_the_slab_ang": ["Al 2.39, Al 2.39, Al 2.39"], "heights_over_the_clean_slab's_highest_atom_but_H_ang": [1.67], "largest_move_of_a_slab_atom_but_H_ang": 0.11, "atoms'_Hirshfeld_moments_muB": [0.0], "moment_of_the_cell_muB": 0.0, "work_function_eV": 4.04}}, "free_atom's_unpaired_electrons": {"r²SCAN+rVV10": 0.0, "RPBE": 0.0, "PBEsol": 0.0}, "bulk_metal_cohesive_energy_eV": {"r²SCAN+rVV10": 4.44, "RPBE": 3.09, "PBEsol": 4.44}, "clean_slab_in_r²SCAN+rVV10": {"work_function_eV": 4.14}, "other_runs": "Those of the lone adatom, the clean slab and the other references are in this pair's record of two atoms, and each smaller cluster's in its own.", "run_times": ["search for a cluster's structures on the learned potential PET-MAD-S v1.6.0 (67 atoms): 543 s on 8 vCPUs (AMD EPYC).", "search for a cluster's structures on the learned potential PET-OMat-S v1.0.0 (67 atoms): 258 s on 8 vCPUs (AMD EPYC).", "r²SCAN+rVV10 points of a first look at a cluster (first steps chosen on PET-MAD-S v1.6.0, corrected to them), in the DFT code, 6 runs (67 atoms): 16 to 27 s each on one H100.", "r²SCAN+rVV10 points of a first look at a cluster (first steps chosen on PET-OMat-S v1.0.0, corrected to them), in the DFT code, 5 runs (67 atoms): 14 to 18 s each on one H100.", "r²SCAN+rVV10 points that relax a cluster, with the search for lower states (first steps chosen on PET-MAD-S v1.6.0, corrected to them), in the DFT code (67 atoms): 49 s on one H100.", "r²SCAN+rVV10 points that relax a cluster, with the search for lower states (first steps chosen on PET-OMat-S v1.0.0, corrected to them), in the DFT code (67 atoms): 36 s on one H100.", "RPBE points that relax a cluster, with the search for lower states (first steps chosen on PET-MAD-S v1.6.0, corrected to them), in the DFT code (67 atoms): 24 s on one H100.", "PBEsol points that relax a cluster, with the search for lower states (first steps chosen on PET-MAD-S v1.6.0, corrected to them), in the DFT code (67 atoms): 43 s on one H100.", "r²SCAN+rVV10 single points of a cluster lifted off its slab, with the search for lower states, in the DFT code (3 atoms): 14 s on one H100."]}